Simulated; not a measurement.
{"series": "The ideal strength of bcc crystals in tension along [1 0 0]", "what_changes": "the crystal", "about": "These values are gathered from the members' own records, and the series may have further members that aren't given here. A pair of members is compared in the methods that have both. The methods disagree on it if two put it in opposite orders, each by more than any stated margin, and it's otherwise too close to tell if one is within that margin. Signs are counted likewise. A percentage is null where the mean size is within the margin. Agreement between methods doesn't show that they're right.", "quantities": [{"quantity": "the peak stress, in GPa", "methods_and_checks": ["The ideal strength is the first peak of the true stress against the engineering strain, along a path that keeps the cell's periodicity and the symmetry that the load leaves. It is an upper bound for a crystal with no defects, and real ones usually fail far below it. Each functional followed its own path in VASP 6.6.1 (a patched build). On the cases calculated so far, the main method missed its check against published measurements, most of them taken from abstracts or at second hand: the limit in tension should be at least the strength of the best whiskers, nanowires and sheets, and was 2.4 times that at the median of 31 axes. But it was over 10% below in 5, mostly fcc metals along [1 1 0], whose measurements are themselves doubtful. Over all, the order was right in 84% of the pairs whose measurements differ by over 30%."], "members": [{"member": "bcc V", "note": "In r²SCAN the path becomes unstable at about 6.0% strain and 9.07 GPa, which is 51% of its highest stress, by a long elastic wave that runs along about (1, 0, 0) in x, y and z and moves the atoms along (0, 1, 0). Beyond that the crystal would leave this path. It may fail there, or turn into a less symmetric form that carries more, which wasn't followed. ", "r2SCAN": 17.9, "PBEsol": 19.8, "RPBE": 16.2}, {"member": "bcc Fe", "note": "The functionals can differ widely in Fe. In tension along [1 0 0], PBEsol's peak is over 80% higher than r²SCAN's and RPBE's.", "PBEsol": 16.9, "r2SCAN": 8.95, "RPBE": 9.29}, {"member": "bcc Nb", "note": "In r²SCAN the path becomes unstable at about 4.6% strain and 6.82 GPa, which is 38% of its highest stress, by a long elastic wave that runs along about (1, 0, 0) in x, y and z and moves the atoms along (0, 1, 0). Beyond that the crystal would leave this path. It may fail there, or turn into a less symmetric form that carries more, which wasn't followed.", "r2SCAN": 17.8, "PBEsol": 19.2, "RPBE": 16.4}, {"member": "bcc Mo", "r2SCAN": 31.5, "PBEsol": 30.0, "RPBE": 27.4}, {"member": "bcc Ta", "r2SCAN": 13.8, "PBEsol": 15.1, "RPBE": 12.4}, {"member": "bcc W", "r2SCAN": 32.5, "PBEsol": 29.9, "RPBE": 27.6}], "agreement": {"margin": 0.2, "all methods": {"on_each_member's_sign": {"agree": 6, "disagree": 0}, "on_each_pair's_order": {"agree": 12, "disagree": 1, "too_close_to_tell": 2}}, "PBEsol against r2SCAN": {"on_each_member's_sign": {"agree": 6, "disagree": 0}, "on_each_pair's_order": {"agree": 12, "disagree": 1, "too_close_to_tell": 2}, "mean_difference": 1.41, "mean_absolute_difference_as_percent_of_the_mean_size": 13.6, "mean_absolute_difference_in_changes_between_members_as_percent_of_their_mean_size": 36.9}, "RPBE against r2SCAN": {"on_each_member's_sign": {"agree": 6, "disagree": 0}, "on_each_pair's_order": {"agree": 13, "disagree": 0, "too_close_to_tell": 2}, "mean_difference": -2.19, "mean_absolute_difference_as_percent_of_the_mean_size": 11.3, "mean_absolute_difference_in_changes_between_members_as_percent_of_their_mean_size": 20.2}}}, {"quantity": "the strain at the peak, in per cent", "methods_and_checks": ["The ideal strength is the first peak of the true stress against the engineering strain, along a path that keeps the cell's periodicity and the symmetry that the load leaves. It is an upper bound for a crystal with no defects, and real ones usually fail far below it. Each functional followed its own path in VASP 6.6.1 (a patched build). On the cases calculated so far, the main method missed its check against published measurements, most of them taken from abstracts or at second hand: the limit in tension should be at least the strength of the best whiskers, nanowires and sheets, and was 2.4 times that at the median of 31 axes. But it was over 10% below in 5, mostly fcc metals along [1 1 0], whose measurements are themselves doubtful. Over all, the order was right in 84% of the pairs whose measurements differ by over 30%."], "members": [{"member": "bcc V", "note": "In r²SCAN the path becomes unstable at about 6.0% strain and 9.07 GPa, which is 51% of its highest stress, by a long elastic wave that runs along about (1, 0, 0) in x, y and z and moves the atoms along (0, 1, 0). Beyond that the crystal would leave this path. It may fail there, or turn into a less symmetric form that carries more, which wasn't followed. ", "r2SCAN": 17.5, "PBEsol": 17.5, "RPBE": 17.5}, {"member": "bcc Fe", "note": "The functionals can differ widely in Fe. In tension along [1 0 0], PBEsol's peak is over 80% higher than r²SCAN's and RPBE's.", "PBEsol": 18.6, "r2SCAN": 15.0, "RPBE": 17.5}, {"member": "bcc Nb", "note": "In r²SCAN the path becomes unstable at about 4.6% strain and 6.82 GPa, which is 38% of its highest stress, by a long elastic wave that runs along about (1, 0, 0) in x, y and z and moves the atoms along (0, 1, 0). Beyond that the crystal would leave this path. It may fail there, or turn into a less symmetric form that carries more, which wasn't followed.", "r2SCAN": 17.5, "PBEsol": 17.5, "RPBE": 17.5}, {"member": "bcc Mo", "r2SCAN": 12.5, "PBEsol": 12.5, "RPBE": 12.5}, {"member": "bcc Ta", "r2SCAN": 16.4, "PBEsol": 16.7, "RPBE": 16.6}, {"member": "bcc W", "r2SCAN": 15.0, "PBEsol": 15.0, "RPBE": 15.0}], "agreement": {"margin": 2.0, "all methods": {"on_each_member's_sign": {"agree": 6, "disagree": 0}, "on_each_pair's_order": {"agree": 7, "disagree": 0, "too_close_to_tell": 8}}, "PBEsol against r2SCAN": {"on_each_member's_sign": {"agree": 6, "disagree": 0}, "on_each_pair's_order": {"agree": 7, "disagree": 0, "too_close_to_tell": 8}, "mean_difference": 0.65, "mean_absolute_difference_as_percent_of_the_mean_size": 4.2, "mean_absolute_difference_in_changes_between_members_as_percent_of_their_mean_size": 55.8}, "RPBE against r2SCAN": {"on_each_member's_sign": {"agree": 6, "disagree": 0}, "on_each_pair's_order": {"agree": 7, "disagree": 0, "too_close_to_tell": 8}, "mean_difference": 0.45, "mean_absolute_difference_as_percent_of_the_mean_size": 2.9, "mean_absolute_difference_in_changes_between_members_as_percent_of_their_mean_size": 38.6}}}]}